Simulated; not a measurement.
{"subject": "Segregation of Nb to the Σ13 (510)[001] symmetric tilt boundary of Mo (bcc)", "series": ["Guests at the Σ13 (510)[001] symmetric tilt boundary of Mo (bcc), in which the guest changes", "Nb at the grain boundaries of Mo (bcc), in which the boundary changes", "Nb at the Σ13 (510)[001] symmetric tilt boundary of bcc metals, in which the host changes"], "method": "Plane-wave PAW r²SCAN, at a cutoff of 450 eV, with no spin–orbit coupling, zero-point energy or entropy. The periodic cell has 126 sites and one guest for every 0.76 nm² of the boundary, 9.3 Å from its images. Its size is fixed, and its second boundary, whose atoms are held, is 13.2 Å away. The learned potential PET-MAD proposed forms at the boundary from 22 starts. r²SCAN relaxed 7 of those forms, mostly the likeliest to be lowest. The perfect crystal, in a cell of 128 sites, was searched likewise. The starts had the guest both on sites and in holes, and an atom that it replaces goes to the perfect crystal. A guest beside a vacancy wasn't tried, and a large one may lie lower there. Relaxations ran to 0.015 eV/Å, looser than the program's default, on 6 k-points with a Gaussian smearing of 0.25 eV. Each energy is a single point on 30 k-points, at a smearing of 0.15 eV, with a search for lower electronic states, extrapolated to no smearing. In those the program solves a few k-points and interpolates to the rest, which isn't its default, and the search's trials take a coarser mesh. The other cells' meshes are about as dense. The other methods are such single points on r²SCAN's lowest structures, scaled to their own volume of Mo: PBEsol (300 eV, lengths × 0.9932) and RPBE (300 eV, lengths × 1.008). Neighbours are an element's atoms up to 1.25 times as far as its nearest. A segregation energy is a form's energy less that of the guest's lowest form in the perfect crystal, so a negative one means that the boundary binds it. Whether the guest would dissolve or precipitate isn't tested.", "known_errors": "In our tests on 14 cases in metals, twice the area moved the lowest segregation energy by 0.04 eV on average (6% of the mean size, and at most 0.20 eV), and the change in the work of separation by 0.05 eV on average (5% of the mean size, and at most 0.39 eV). Harder searches on other potentials found a form over 0.05 eV lower, in the bulk or at the boundary, in none of 40 random cases, and on the faces in 1 of 40.", "lab_check": "This sort missed its lab check, of segregation energies in metals. Differences between guests' enthalpies in one metal were off by 0.43 eV, or 139% of their measured size. The median of three of our higher-energy boundaries stood for a polycrystal. Ours is the lowest site's energy at 0 K, while a measurement is made hot, and averages over many sites.", "clean_boundary": {"method": "r²SCAN", "crystal": "bcc", "sigma": 13, "disorientation_deg": 22.62, "energy_J_m2": 1.951, "excess_volume_A": 0.21, "work_of_separation_J_m2": 4.9, "roomiest_hole_radius_A": 2.31, "roomiest_hole_radius_in_the_bulk_A": 1.76, "repeat_in_coincidence_cells": 1, "found_by": "A search of 3,068 trials on interatomic potentials, ranked by the learned PET-MAD, varied the grains' slide, the boundary's number of atoms and its repeat, at the crystal's composition. r²SCAN relaxed the lowest candidates, and this is the lowest of those that ended soundly, or the simplest that ties with it."}, "in_the_perfect_crystal": [{"form": "in place of Mo", "r²SCAN": {"site_without_the_guest": {"neighbours": "14 Mo at a mean 2.91 Å", "Voronoi_volume_A3": 15.6}, "guest_to_neighbours_A": {"Mo": [2.75, 2.75, 2.75, 2.75, 2.75, 2.75, 2.75, 2.75, 3.16, 3.16, 3.16, 3.16, 3.16, 3.16]}, "guest_Voronoi_volume_A3": 15.9, "largest_move_of_the_host_A": 0.02, "guest_Bader_charge_e": 0.69}}], "at_the_boundary": [{"form": "in place of Mo, on the plane (the roomiest site)", "such_places_per_nm2": 3.95, "r²SCAN": {"site_without_the_guest": {"neighbours": "15 Mo at a mean 3.09 Å", "Voronoi_volume_A3": 18.9}, "guest_to_neighbours_A": {"Mo": [2.93, 2.93, 2.93, 2.93, 2.97, 2.97, 2.98, 2.98, 3.16, 3.16, 3.2, 3.25, 3.25, 3.52, 3.52]}, "guest_Voronoi_volume_A3": 19.4, "largest_move_of_the_host_A": 0.05, "guest_Bader_charge_e": 0.78, "segregation_energy_eV": -0.44}}, {"form": "in place of Mo, 3.5 Å from the plane", "such_places_per_nm2": 7.9, "r²SCAN": {"site_without_the_guest": {"neighbours": "13 Mo at a mean 2.89 Å", "Voronoi_volume_A3": 15.7}, "guest_to_neighbours_A": {"Mo": [2.7, 2.71, 2.72, 2.73, 2.76, 2.76, 2.77, 2.77, 3.13, 3.15, 3.15, 3.15, 3.23]}, "guest_Voronoi_volume_A3": 16.0, "largest_move_of_the_host_A": 0.03, "guest_Bader_charge_e": 0.67, "segregation_energy_eV": -0.02}}, {"form": "in place of Mo, 2.2 Å from the plane", "such_places_per_nm2": 7.9, "r²SCAN": {"site_without_the_guest": {"neighbours": "12 Mo at a mean 2.89 Å", "Voronoi_volume_A3": 16.5}, "guest_to_neighbours_A": {"Mo": [2.64, 2.64, 2.72, 2.73, 2.88, 2.88, 2.97, 2.97, 3.05, 3.15, 3.16, 3.23, 3.28]}, "guest_Voronoi_volume_A3": 17.1, "largest_move_of_the_host_A": 0.07, "guest_Bader_charge_e": 0.62, "segregation_energy_eV": 0.0}}, {"form": "in place of Mo, 1.6 Å from the plane", "such_places_per_nm2": 7.9, "r²SCAN": {"site_without_the_guest": {"neighbours": "14 Mo at a mean 2.93 Å", "Voronoi_volume_A3": 16.0}, "guest_to_neighbours_A": {"Mo": [2.66, 2.66, 2.73, 2.73, 2.84, 2.85, 2.91, 2.91, 3.04, 3.15, 3.16, 3.22, 3.22, 3.24]}, "guest_Voronoi_volume_A3": 16.5, "largest_move_of_the_host_A": 0.07, "guest_Bader_charge_e": 0.69, "segregation_energy_eV": 0.0}}, {"form": "in place of Mo, 3.0 Å from the plane", "such_places_per_nm2": 7.9, "r²SCAN": {"site_without_the_guest": {"neighbours": "14 Mo at a mean 2.90 Å", "Voronoi_volume_A3": 15.4}, "guest_to_neighbours_A": {"Mo": [2.69, 2.69, 2.69, 2.7, 2.75, 2.75, 2.83, 2.83, 3.03, 3.09, 3.13, 3.16, 3.16, 3.27]}, "guest_Voronoi_volume_A3": 15.7, "largest_move_of_the_host_A": 0.04, "guest_Bader_charge_e": 0.67, "segregation_energy_eV": 0.15}}, {"form": "in place of Mo, 1.3 Å from the plane", "such_places_per_nm2": 7.9, "r²SCAN": {"site_without_the_guest": {"neighbours": "10 Mo at a mean 2.78 Å", "Voronoi_volume_A3": 16.1}, "guest_to_neighbours_A": {"Mo": [2.54, 2.62, 2.63, 2.77, 2.77, 2.78, 2.79, 3.01, 3.16, 3.17]}, "guest_Voronoi_volume_A3": 16.9, "largest_move_of_the_host_A": 0.1, "guest_Bader_charge_e": 0.58, "segregation_energy_eV": 0.24}}, {"form": "in place of Mo, on the plane (the tightest site)", "such_places_per_nm2": 3.95, "r²SCAN": {"site_without_the_guest": {"neighbours": "13 Mo at a mean 2.84 Å", "Voronoi_volume_A3": 15.0}, "guest_to_neighbours_A": {"Mo": [2.65, 2.65, 2.66, 2.66, 2.75, 2.75, 2.76, 2.76, 3.03, 3.03, 3.16, 3.16, 3.17]}, "guest_Voronoi_volume_A3": 15.4, "largest_move_of_the_host_A": 0.03, "guest_Bader_charge_e": 0.6, "segregation_energy_eV": 0.28}}], "lowest_form": {"segregation_energy_eV": {"r²SCAN": -0.44, "PBEsol": -0.42, "RPBE": -0.4}, "agreement": "The methods agree on the sign. In r²SCAN, PBEsol and RPBE the boundary binds the guest. They span 0.04 eV, or 9% of the largest."}, "cohesion": {"method": "The cell is parted at the weakest cut that was found for the clean boundary (others may be as weak) by 13 Å of vacuum, with a dipole correction, and relaxed. The change in the work of separation is the guest's energy on the faces less that in its lowest form at the boundary (Rice and Wang's measure), so a positive one strengthens it and a negative one embrittles it. This is ideal brittle parting, with no plasticity, and it matters only as far as the guest gathers there. r²SCAN relaxed 6 of the potential's forms on the faces.", "lab_check": "This sort passed its lab check, of the sign of a guest's effect on cohesion in metals. Most of those measurements are loose, and the size of the change is unchecked.", "with_the_guest_in_its_lowest_form_on_or_just_under_either_face": {"form": "in place of Mo, 0.4 Å beneath the outermost plane of a face, though open to the vacuum", "r²SCAN": {"site_without_the_guest": {"neighbours": "9 Mo at a mean 2.90 Å"}, "guest_to_neighbours_A": {"Mo": [2.66, 2.67, 2.72, 2.72, 3.12, 3.13, 3.13, 3.13, 3.29]}, "largest_move_of_the_host_A": 0.06, "guest_Bader_charge_e": 0.45, "change_in_work_function_eV": -0.01, "segregation_energy_eV": -0.09}, "change_in_work_of_separation_eV_per_guest": {"r²SCAN": 0.35, "PBEsol": 0.33, "RPBE": 0.36}, "at_this_coverage": {"r²SCAN": {"J_m2": 0.07, "percent_of_the_clean_work": 1.5}}, "agreement": "The methods agree on the sign. In r²SCAN, PBEsol and RPBE it raises the work of separation of the boundary. They span 0.03 eV, or 8% of the largest."}, "with_the_guest_left_where_that_cut_finds_it": "the same form"}, "structure": {"about": "The lowest form at the boundary, relaxed in r²SCAN, in Å, from the guest outwards. The boundary is normal to z.", "cell": [[4.726, 8.033, 0.0], [-4.726, 8.033, 0.0], [0.0, 0.0, 26.383]], "atoms": "Nb 0.00 0.00 0.00; Mo -1.58 -1.85 1.62; Mo 1.58 -1.85 -1.62; Mo -1.59 -1.85 -1.62; Mo 1.59 -1.85 1.62; Mo -1.57 1.15 2.24; Mo 1.58 1.15 -2.24; Mo -1.60 1.15 -2.23; Mo 1.60 1.15 2.23; Mo 3.16 -0.05 0.00; Mo -3.16 -0.05 0.00; Mo 0.00 -3.20 0.00; Mo -0.01 2.99 -1.28; Mo 0.02 2.99 1.28; Mo 0.01 -0.65 3.46; Mo -0.01 -0.64 -3.46; Mo -3.15 -0.64 3.47; Mo 3.15 -0.64 -3.47; Mo -3.16 -0.64 -3.47; Mo 3.16 -0.64 3.47; Mo -0.01 -3.73 -2.98; Mo 0.01 -3.73 2.98; Mo -0.01 2.42 -4.18; Mo 0.01 2.42 4.18; Mo -1.57 4.82 0.00; Mo 1.57 4.82 0.00; Mo -1.56 -5.05 1.26; Mo 1.56 -5.05 -1.26; Mo 1.59 -5.05 1.26; Mo -1.59 -5.05 -1.26; Mo -1.57 4.31 2.98; Mo 1.57 4.31 -2.98; Mo -1.58 4.31 -2.98; Mo 1.59 4.31 2.98; Mo -1.57 -2.49 4.75; Mo 1.57 -2.49 -4.75; Mo 1.58 -2.49 4.75; Mo -1.58 -2.49 -4.75; Mo -1.57 0.58 5.35; Mo 1.57 0.58 -5.35; Mo 1.58 0.58 5.34; Mo -1.58 0.58 -5.35; Mo -3.14 2.42 4.17; Mo 3.14 2.42 -4.17; Mo -3.16 2.42 -4.17; Mo 3.16 2.42 4.17; Mo 0.01 6.19 1.61; Mo 0.00 6.19 -1.61; Mo 0.01 -1.27 6.60; Mo 0.00 -1.27 -6.60; Mo -1.57 3.68 5.99; Mo 1.57 3.68 -5.99; Mo 1.58 3.68 5.99; Mo -1.58 3.68 -5.99; Mo 0.01 -6.90 2.20; Mo -0.01 -6.90 -2.20; Mo 0.00 5.54 -4.75; Mo 0.01 5.54 4.75; Mo 0.01 -4.35 5.99; Mo 0.00 -4.35 -6.00; Mo -3.14 -1.27 6.60; Mo 3.15 -1.27 -6.60; Mo -3.15 -1.27 -6.60; Mo 3.16 -1.27 6.60; Mo 0.00 1.82 -7.21; Mo 0.01 1.82 7.21; Mo -3.14 1.82 7.21; Mo 3.15 1.82 -7.21; Mo -3.15 1.82 -7.21; Mo 3.16 1.82 7.21; Mo -1.57 -0.04 8.46; Mo 1.58 -0.04 8.46; Mo 1.57 -0.04 -8.46; Mo -1.58 -0.04 -8.46; Mo -1.57 -3.12 7.87; Mo 1.57 -3.12 -7.87; Mo -1.58 -3.12 -7.87; Mo 1.58 -3.12 7.87; Mo 0.01 -7.45 5.34; Mo -0.01 -7.45 -5.34; Mo 0.01 4.91 7.87; Mo 0.00 4.91 -7.87; Mo -1.57 3.08 9.02; Mo 1.57 3.08 -9.02; Mo 1.58 3.08 9.02; Mo -1.58 3.08 -9.02; Mo 0.00 -1.89 9.74; Mo 0.00 -1.89 -9.74; Mo 0.00 1.19 10.22; Mo 0.00 1.19 -10.22; Mo 0.00 -4.95 9.02; Mo 0.00 -4.95 -9.03; Mo -3.15 -1.89 9.74; Mo 3.15 -1.89 -9.74; Mo -3.15 -1.89 -9.74; Mo 3.15 -1.89 9.74; Mo -3.15 1.19 10.22; Mo 3.15 1.19 -10.22; Mo 3.15 1.19 10.22; Mo -3.15 1.19 -10.22; Mo 0.00 7.99 8.45; Mo 0.00 7.99 -8.46; Mo -1.57 -3.67 11.00; Mo 1.57 -3.67 -11.00; Mo 1.58 -3.67 11.00; Mo -1.58 -3.67 -11.00; Mo -1.58 -0.69 11.59; Mo 1.58 -0.69 11.59; Mo -1.58 -0.69 -11.59; Mo 1.58 -0.69 -11.59; Mo 0.00 4.36 11.00; Mo 0.00 4.36 -11.00; Mo 1.58 2.51 11.92; Mo -1.58 2.51 11.92; Mo 1.58 2.51 -11.92; Mo -1.58 2.51 -11.92; Mo 0.00 -5.52 11.92; Mo 0.00 -5.52 -11.92; Mo 0.00 0.67 13.19; Mo 0.00 -2.48 13.19; Mo 3.15 0.67 13.19; Mo -3.15 0.67 13.19; Mo 0.00 7.34 11.59; Mo 0.00 7.34 -11.59; Mo -3.15 -2.48 13.19; Mo 3.15 -2.48 13.19"}, "run_times": ["relaxations with the learned potential PET-MAD, which propose the guest's sites, 3 runs (126 to 128 atoms): 72 to 198 s each on 16 vCPUs (AMD EPYC).", "r²SCAN relaxation, 13 runs (126 to 129 atoms): 177 to 1,842 s each on 8 vCPUs (AMD EPYC, Intel Xeon).", "r²SCAN single point, with a search for lower electronic states, in the DFT code, 9 runs (126 to 128 atoms): 340 to 2,291 s each on 16 vCPUs (AMD EPYC, Intel Xeon).", "PBEsol stresses of the perfect crystal, for its lattice, in the DFT code (1 atoms): 5 s on 16 vCPUs (AMD EPYC).", "PBEsol single point, with a search for lower electronic states, in the DFT code, 3 runs (126 to 128 atoms): 19 to 23 s each on one H200.", "PBEsol single point, with a search for lower electronic states, in the DFT code, 2 runs (126 to 128 atoms): 144 to 499 s each on 16 vCPUs (AMD EPYC, Intel Xeon).", "RPBE stresses of the perfect crystal, for its lattice, in the DFT code (1 atoms): 4 s on 16 vCPUs (AMD EPYC).", "RPBE single point, with a search for lower electronic states, in the DFT code, 3 runs (126 to 128 atoms): 24 to 28 s each on one H200.", "RPBE single point, with a search for lower electronic states, in the DFT code, 2 runs (126 to 128 atoms): 100 to 548 s each on 16 vCPUs (AMD EPYC, Intel Xeon).", "r²SCAN single point, with a search for lower electronic states, in the DFT code, 2 runs (126 atoms): 40 to 65 s each on one H200.", "r²SCAN relaxation (126 atoms): 16 s on one H200.", "r²SCAN relaxation, 7 runs (126 to 127 atoms): 446 to 3,388 s each on 16 vCPUs (AMD EPYC, Intel Xeon).", "r²SCAN single point, with a search for lower electronic states, in the DFT code, 2 runs (126 atoms): 87 to 129 s each on one H100.", "PBEsol single point, with a search for lower electronic states, in the DFT code (126 atoms): 46 s on one H100.", "RPBE single point, with a search for lower electronic states, in the DFT code (126 atoms): 33 s on one H100."]}